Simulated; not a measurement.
{"series": "Competing phases: a (110) superlattice of perovskite BaTiO₃ and BaZrO₃, stress-free", "what_changes": "the number of planes of each", "about": "These values are gathered from the members' own records, and the series may have further members that aren't given here. A pair of members is compared in the methods that have both. The methods disagree on it if two put it in opposite orders, each by more than any stated margin, and it's otherwise too close to tell if one is within that margin. Signs are counted likewise. A percentage is null where the mean size is within the margin. Agreement between methods doesn't show that they're right.", "quantities": [{"quantity": "its energy over the compounds into which it could split, in meV per formula unit", "methods_and_checks": ["DFT in VASP at 0 K, in small ordered cells, from structures that the learned potential PET-MAD proposed. Each functional has its own relaxations, but for HSE06, which is on the r²SCAN+rVV10 structures. For such cells it has no check against measurements."], "members": [{"member": "3 and 1", "r²SCAN+rVV10": 16.6, "PBEsol": 18.4, "LDA": 26.1, "HSE06": 10.9}, {"member": "1 and 1", "r²SCAN+rVV10": 1.2, "PBEsol": 5.7, "LDA": 14.4, "HSE06": -7.0}, {"member": "2 and 2", "r²SCAN+rVV10": 21.2, "PBEsol": 23.5, "LDA": 32.7, "HSE06": 14.0}], "agreement": {"margin": 1.5, "all methods": {"on_each_member's_sign": {"agree": 2, "disagree": 1}, "on_each_pair's_order": {"agree": 3, "disagree": 0}}, "PBEsol against r²SCAN+rVV10": {"on_each_member's_sign": {"agree": 2, "disagree": 0, "too_close_to_tell": 1}, "on_each_pair's_order": {"agree": 3, "disagree": 0}, "mean_difference": 2.87, "mean_absolute_difference_as_percent_of_the_mean_size": 22.1, "mean_absolute_difference_in_changes_between_members_as_percent_of_their_mean_size": 13.5}, "LDA against r²SCAN+rVV10": {"on_each_member's_sign": {"agree": 2, "disagree": 0, "too_close_to_tell": 1}, "on_each_pair's_order": {"agree": 3, "disagree": 0}, "mean_difference": 11.4, "mean_absolute_difference_as_percent_of_the_mean_size": 87.7, "mean_absolute_difference_in_changes_between_members_as_percent_of_their_mean_size": 18.5}, "HSE06 against r²SCAN+rVV10": {"on_each_member's_sign": {"agree": 2, "disagree": 0, "too_close_to_tell": 1}, "on_each_pair's_order": {"agree": 3, "disagree": 0}, "mean_difference": -7.03, "mean_absolute_difference_as_percent_of_the_mean_size": 54.1, "mean_absolute_difference_in_changes_between_members_as_percent_of_their_mean_size": 12.5}}}]}